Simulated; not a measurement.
{"property": "nucleation of a metal on a surface: a small cluster, flat against heaped", "metal": "Zn", "atoms": 4, "substrate": "monolayer MoTe₂", "series": ["Zn clusters on monolayer MoTe₂, by the number of atoms", "Clusters of 4 atoms on monolayer MoTe₂, by the metal", "Clusters of 4 Zn atoms, by the substrate"], "slab": "It's one free-standing layer. Its cell has 48 atoms.", "method": "Plane-wave PAW DFT, with a dipole correction, a 2×2 k-mesh and 0.03 eV of Gaussian smearing, from which the energies are extrapolated to none. r²SCAN+rVV10 (cutoff 450 eV) chose the structures. PBEsol (420 eV) and rev-vdW-DF2 (420 eV) relaxed those again wherever they give a value, with no wider search. Each of these has its own lattice constant. HSE06+D3(BJ) (420 eV) gives single points on r²SCAN+rVV10's structures. In the DFT code each final energy had a search for lower electronic states with collinear spins, which doesn't try every magnetic order. There is no spin–orbit, zero-point or thermal term, and no vibrations were calculated. The free atom is in each method's lowest state, which needn't be the real atom's.", "search": "The learned potentials PET-MAD-S v1.6.0 and PET-OMat-S v1.0.0 (with D3) and a third one relaxed 450 random, grown and altered starts, and any that split or came within 4.3 Å of its periodic image was dropped. r²SCAN+rVV10 at 450 eV on a 1×1 k-mesh shifted off Γ began to relax 19 of their low structures, and went on with 8, of which 4 had the full settings. A potential also chose some of the relaxations' steps, but every structure here ends on DFT's own forces (at most 0.06 eV/Å, or 0.08 in the other relaxed methods).", "definitions": "A cluster is heaped if an atom sits on top of others, or stands over 1.2 Å above one and clearly further from the slab, so an upright one counts. Any other is called flat, and can be tilted, puckered or even three-dimensional. Either may be a saddle. One under which a bond of the slab has parted counts apart, as reacted. Reactions, alloying and defects weren't searched for. But for their difference, the energies are of the lower of flat and heaped, and a positive binding is a gain.", "known_errors": "This method missed our own marks against measurements. In r²SCAN+rVV10, dimers' binding on metals had a median error of 47% (0.09 eV; always guessing the measured median gives 34%), too strong in 6 of 14, with the right sign in 10 of 11 changes over 0.1 eV. Lone atoms' binding, nearly all on metals, had a median error of 26% (0.53 eV; always guessing the measured median gives 15%), too strong in 21 of 26, with the right sign in 48 of 62 changes over 0.1 eV. Whether the flat cluster of six is the lower gave the observed wetting in 50 of 59 pairs, and wrongly said 'wets' in 9 and 'does not wet' in 0, while guessing that metals alone are wetted gets 50. No nitride, silica or passivated face was among these. A search of twice the effort from another seed, on 25 random pairs of this sort, ended over 0.1 eV lower for 8 of 129 structures and as much higher for 1 (by at most 1.2 eV, or 11% of that one's binding against free atoms). It found 6 forms that the first hadn't, and missed 3. With a denser mesh (and a metal one layer thicker) or a wider sheet, the binding per atom of 12 clusters of four against free atoms moved by at most 0.09 eV (2%). Heaped less flat moved by at most 0.11 eV (10% of its mean size), but for one case whose new search missed the lowest heap, by 2.0 eV.", "energies_eV": {"heaped less flat, for the whole cluster (positive if flat is lower)": {"r²SCAN+rVV10": -0.03, "PBEsol": 0.01, "rev-vdW-DF2": 0.05, "HSE06+D3(BJ)": 0.24}, "binding per atom, against lone adatoms": {"r²SCAN+rVV10": 0.31, "PBEsol": 0.31, "rev-vdW-DF2": 0.15, "HSE06+D3(BJ)": 0.08}, "binding of the last atom, against a lone adatom": {"r²SCAN+rVV10": 0.4, "PBEsol": 0.37, "rev-vdW-DF2": 0.17}, "energy per atom over the bulk metal": {"r²SCAN+rVV10": 1.17, "PBEsol": 1.07, "rev-vdW-DF2": 0.8}, "binding per atom, against free atoms": {"r²SCAN+rVV10": 0.52, "PBEsol": 0.51, "rev-vdW-DF2": 0.3, "HSE06+D3(BJ)": 0.55}, "binding against two clusters, of 2 and 2 atoms": {"r²SCAN+rVV10": 0.77, "PBEsol": 0.7, "rev-vdW-DF2": 0.38, "HSE06+D3(BJ)": 0.54}}, "agreement_on_the_sign": {"heaped less flat, for the whole cluster (positive if flat is lower)": "too close to tell, as a value is within 0.05 eV of zero", "binding per atom, against lone adatoms": "all 4 methods agree"}, "structures_in_r²SCAN+rVV10": {"surface_cell_ang": [[14.16, 0.0], [7.08, 12.26]], "flat": {"shape": "planar", "raised_atoms": 0, "distances_between_neighbours_ang": [2.57, 2.58, 2.58, 2.59], "each_atom's_nearest_in_the_slab_ang": ["Te 3.09", "Te 3.13, Te 3.54, Te 3.55", "Te 3.31", "Te 3.09"], "heights_over_the_clean_slab's_highest_atom_but_H_ang": [2.69, 2.68, 2.65, 2.7], "largest_move_of_a_slab_atom_but_H_ang": 0.03, "bader_charge_e": 0.23, "atoms'_Hirshfeld_moments_muB": [0.0, 0.0, 0.0, 0.0], "moment_of_the_cell_muB": 0.0, "highest_filled_and_lowest_empty_level_on_the_mesh_from_the_vacuum_eV": [-4.74, -3.8], "binding_within_the_cluster_lifted_off_and_frozen_eV": 0.64, "binding_of_that_frozen_cluster_to_the_slab_eV": 1.4, "distance_to_its_periodic_image_ang": 9.4, "atoms_from_its_middle_ang": ["Zn -0.89 -2.00 0.01", "Zn 0.42 0.23 0.00", "Zn 2.64 1.53 -0.03", "Zn -2.17 0.24 0.02"], "nearest_slab_atoms_ang": ["Te -0.94 -0.54 -2.71", "Te 4.37 2.52 -2.67", "Te 0.81 2.53 -2.68", "Te 2.60 -0.56 -2.68", "Te 0.84 -3.60 -2.68", "Te -2.70 2.53 -2.68"]}, "heaped": {"shape": "three-dimensional", "raised_atoms": 2, "distances_between_neighbours_ang": [2.57, 2.57, 2.6, 2.6, 2.61, 2.61], "each_atom's_nearest_in_the_slab_ang": ["Te 3.09, Te 3.40, Te 3.41", "Te 4.46", "Te 4.44", "Te 3.22"], "heights_over_the_clean_slab's_highest_atom_but_H_ang": [2.55, 4.43, 4.41, 2.67], "largest_move_of_a_slab_atom_but_H_ang": 0.03, "bader_charge_e": 0.12, "atoms'_Hirshfeld_moments_muB": [0.0, 0.0, 0.0, 0.0], "moment_of_the_cell_muB": 0.0, "highest_filled_and_lowest_empty_level_on_the_mesh_from_the_vacuum_eV": [-5.06, -3.93], "binding_within_the_cluster_lifted_off_and_frozen_eV": 1.44, "binding_of_that_frozen_cluster_to_the_slab_eV": 0.64, "distance_to_its_periodic_image_ang": 11.5, "atoms_from_its_middle_ang": ["Zn -1.10 -0.60 -0.96", "Zn -0.67 1.11 0.91", "Zn 0.59 -1.17 0.90", "Zn 1.19 0.66 -0.84"], "nearest_slab_atoms_ang": ["Te -2.61 -1.45 -3.51", "Te 2.72 1.62 -3.51", "Te 0.97 -1.47 -3.51", "Te -0.83 1.65 -3.51"]}}, "states_in_HSE06+D3(BJ)": {"flat": {"moment_of_the_cell_muB": 0.0, "highest_filled_and_lowest_empty_level_on_the_mesh_from_the_vacuum_eV": [-4.68, -3.51]}, "heaped": {"moment_of_the_cell_muB": 0.0, "highest_filled_and_lowest_empty_level_on_the_mesh_from_the_vacuum_eV": [-5.06, -3.67]}, "clean slab": {"band_edges_from_the_vacuum_on_a_3x3_mesh_through_Gamma_eV": [-5.21, -3.7]}, "D3's_part_of_heaped_less_flat_which_can_jump_with_coordination_eV": 0.34}, "lone_adatom": {"binding_against_the_free_atom_eV": {"r²SCAN+rVV10": 0.21, "PBEsol": 0.2, "rev-vdW-DF2": 0.15, "HSE06+D3(BJ)": 0.47}, "in_r²SCAN+rVV10": {"each_atom's_nearest_in_the_slab_ang": ["Te 3.48"], "heights_over_the_clean_slab's_highest_atom_but_H_ang": [2.81], "largest_move_of_a_slab_atom_but_H_ang": 0.02, "bader_charge_e": 0.04, "atoms'_Hirshfeld_moments_muB": [0.0], "moment_of_the_cell_muB": 0.0, "highest_filled_and_lowest_empty_level_on_the_mesh_from_the_vacuum_eV": [-5.22, -3.84]}}, "free_atom's_unpaired_electrons": {"r²SCAN+rVV10": 0.0, "PBEsol": 0.0, "rev-vdW-DF2": 0.0, "HSE06+D3(BJ)": 0.0}, "bulk_metal_cohesive_energy_eV": {"r²SCAN+rVV10": 1.69, "PBEsol": 1.58, "rev-vdW-DF2": 1.1}, "clean_slab_in_r²SCAN+rVV10": {"band_edges_from_the_vacuum_on_a_3x3_mesh_through_Gamma_eV": [-5.07, -3.9]}, "other_runs": "Those of the lone adatom, the clean slab and the other references are in this pair's record of two atoms, and each smaller cluster's in its own.", "run_times": ["relaxations with a learned potential, and not DFT, 5 runs (52 atoms): 1 to 12 s each on one shared H100.", "search for a cluster's structures on the learned potential PET-MAD-S v1.6.0 (52 atoms): 122 s on 8 vCPUs (Intel Xeon).", "search for a cluster's structures on the learned potential PET-OMat-S v1.0.0 (52 atoms): 145 s on 8 vCPUs (Intel Xeon).", "r²SCAN+rVV10 points of a first look at a cluster, in the DFT code, 6 runs (52 atoms): 11 to 17 s each on one H100.", "r²SCAN+rVV10 points of a first look at a cluster (first steps chosen on PET-OMat-S v1.0.0, corrected to them), in the DFT code, 8 runs (52 atoms): 17 to 19 s each on one H100.", "r²SCAN+rVV10 points of a first look at a cluster (first steps chosen on PET-MAD-S v1.6.0, corrected to them), in the DFT code, 5 runs (52 atoms): 18 to 25 s each on one H100.", "r²SCAN+rVV10 points that relax a cluster (first steps chosen on PET-OMat-S v1.0.0, corrected to them), in the DFT code, 3 runs (52 atoms): 14 to 15 s each on one H100.", "r²SCAN+rVV10 points that relax a cluster, in the DFT code, 3 runs (52 atoms): 9 to 14 s each on one H100.", "r²SCAN+rVV10 points that relax a cluster (first steps chosen on PET-MAD-S v1.6.0, corrected to them), in the DFT code (52 atoms): 16 s on one H100.", "r²SCAN+rVV10 points that relax a cluster, with the search for lower states (first steps chosen on PET-OMat-S v1.0.0, corrected to them), in the DFT code, 2 runs (52 atoms): 29 s each on one H100.", "r²SCAN+rVV10 points that relax a cluster, with the search for lower states (first steps chosen on PET-MAD-S v1.6.0, corrected to them), in the DFT code, 2 runs (52 atoms): 30 s each on one H100.", "PBEsol points that relax a cluster, with the search for lower states (first steps chosen on PET-OMat-S v1.0.0, corrected to them), in the DFT code (52 atoms): 21 s on one H100.", "rev-vdW-DF2 points that relax a cluster, with the search for lower states (first steps chosen on PET-OMat-S v1.0.0, corrected to them), in the DFT code (52 atoms): 26 s on one H100.", "HSE06+D3(BJ) single point of a cluster on its slab, with the search for lower states, in the DFT code, 2 runs (52 atoms): 57 to 58 s each on one H100.", "r²SCAN+rVV10 single points of a cluster lifted off its slab, with the search for lower states, in the DFT code, 2 runs (4 atoms): 9 s each on one H100.", "PBEsol points that relax a cluster, with the search for lower states (first steps chosen on PET-MAD-S v1.6.0, corrected to them), in the DFT code (52 atoms): 19 s on one H100.", "rev-vdW-DF2 points that relax a cluster, with the search for lower states (first steps chosen on PET-MAD-S v1.6.0, corrected to them), in the DFT code (52 atoms): 28 s on one H100."]}